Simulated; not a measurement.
{"series": "Vacancies, alone or with a guest, diffusing along the coincidence interface of tetragonal WSi2(110) with Ta-terminated WC-type TaN(0001)", "what_changes": "the moving element", "about": "These values are gathered from the members' own records, and the series may have further members that aren't given here. A pair of members is compared in the methods that have both. The methods disagree on it if two put it in opposite orders, each by more than any stated margin, and it's otherwise too close to tell if one is within that margin. Signs are counted likewise. A percentage is null where the mean size is within the margin. Agreement between methods doesn't show that they're right.", "quantities": [{"quantity": "migration barrier in the easiest direction, in eV", "methods_and_checks": ["r²SCAN forms and saddles in the DFT code, from a learned potential's search, with the other methods as single points on those structures, scaled to their own lattices. They're at 0 K, with one defect in a small periodic cell. Each migration barrier counts from the lowest state in its own cell, so an interface that binds the mover can have a higher one than the crystal and still carry more. A migration barrier leaves out the cost of forming the defect. Antisites weren't sought beside a guest, while one of the host's own defects stands for any small group that was found with that atom less or more. Guests weren't tried inside the liner or cap. This sort missed its lab check, of activation energies along wires' interfaces. Differences between liners or caps were off by 0.39 eV, or 128% of their measured size. Real liners and caps are often amorphous, and ours are crystals."], "members": [{"member": "the Si vacancy", "r²SCAN": 1.09, "PBEsol": 1.05, "RPBE": 0.92}, {"member": "S in place of Si, with one Si vacancy", "r²SCAN": 2.54, "PBEsol": 2.19, "RPBE": 2.24}, {"member": "the W vacancy", "note": "At the interface its lowest form is Si on W and an empty site of Si, which in r²SCAN is 0.24 eV under the lowest listed one with no antisite. For the W vacancy, at the interface: in this narrow cell it can travel through its periodic image, by a closed row of displaced atoms or by leaving a part of itself behind, which is no lone defect's route. Such forms, and the hops whose proposed paths do so, were set aside. ", "r²SCAN": 4.12, "PBEsol": 3.84, "RPBE": 3.72}], "agreement": {"margin": 0.05, "all methods": {"on_each_member's_sign": {"agree": 3, "disagree": 0}, "on_each_pair's_order": {"agree": 3, "disagree": 0}}, "PBEsol against r²SCAN": {"on_each_member's_sign": {"agree": 3, "disagree": 0}, "on_each_pair's_order": {"agree": 3, "disagree": 0}, "mean_difference": -0.223, "mean_absolute_difference_as_percent_of_the_mean_size": 8.6, "mean_absolute_difference_in_changes_between_members_as_percent_of_their_mean_size": 10.2}, "RPBE against r²SCAN": {"on_each_member's_sign": {"agree": 3, "disagree": 0}, "on_each_pair's_order": {"agree": 3, "disagree": 0}, "mean_difference": -0.29, "mean_absolute_difference_as_percent_of_the_mean_size": 11.2, "mean_absolute_difference_in_changes_between_members_as_percent_of_their_mean_size": 7.6}}}, {"quantity": "segregation energy of the lowest state, in eV (negative where it's bound)", "methods_and_checks": ["r²SCAN forms and saddles in the DFT code, from a learned potential's search, with the other methods as single points on those structures, scaled to their own lattices. They're at 0 K, with one defect in a small periodic cell. Each migration barrier counts from the lowest state in its own cell, so an interface that binds the mover can have a higher one than the crystal and still carry more. A migration barrier leaves out the cost of forming the defect. Antisites weren't sought beside a guest, while one of the host's own defects stands for any small group that was found with that atom less or more. Guests weren't tried inside the liner or cap. This sort missed its lab check, of activation energies along wires' interfaces. Differences between liners or caps were off by 0.39 eV, or 128% of their measured size. Real liners and caps are often amorphous, and ours are crystals. The perfect crystal's energy, from which a segregation energy counts, is corrected to a cell of 432 sites, by a method's own change there, or else by that of r²SCAN (or RPBE, for RPBE+D4). In MoSi2 and WSi2 a defect's energy can converge slowly with the cell's size. So a weak binding's sign may differ at a lower coverage. "], "members": [{"member": "the Si vacancy", "r²SCAN": -0.93, "PBEsol": -0.85, "RPBE": -0.78}, {"member": "S in place of Si, with one Si vacancy", "r²SCAN": -2.1, "PBEsol": -1.89, "RPBE": -1.93}, {"member": "the W vacancy", "note": "At the interface its lowest form is Si on W and an empty site of Si, which in r²SCAN is 0.24 eV under the lowest listed one with no antisite. For the W vacancy, at the interface: in this narrow cell it can travel through its periodic image, by a closed row of displaced atoms or by leaving a part of itself behind, which is no lone defect's route. Such forms, and the hops whose proposed paths do so, were set aside. ", "r²SCAN": -2.03, "PBEsol": -1.75, "RPBE": -1.73}], "agreement": {"margin": 0.05, "all methods": {"on_each_member's_sign": {"agree": 3, "disagree": 0}, "on_each_pair's_order": {"agree": 3, "disagree": 0}}, "PBEsol against r²SCAN": {"on_each_member's_sign": {"agree": 3, "disagree": 0}, "on_each_pair's_order": {"agree": 3, "disagree": 0}, "mean_difference": 0.19, "mean_absolute_difference_as_percent_of_the_mean_size": 11.3, "mean_absolute_difference_in_changes_between_members_as_percent_of_their_mean_size": 17.1}, "RPBE against r²SCAN": {"on_each_member's_sign": {"agree": 3, "disagree": 0}, "on_each_pair's_order": {"agree": 3, "disagree": 0}, "mean_difference": 0.207, "mean_absolute_difference_as_percent_of_the_mean_size": 12.3, "mean_absolute_difference_in_changes_between_members_as_percent_of_their_mean_size": 12.8}}}, {"quantity": "migration barrier in the easiest direction less the perfect crystal's, in eV", "methods_and_checks": ["r²SCAN forms and saddles in the DFT code, from a learned potential's search, with the other methods as single points on those structures, scaled to their own lattices. They're at 0 K, with one defect in a small periodic cell. Each migration barrier counts from the lowest state in its own cell, so an interface that binds the mover can have a higher one than the crystal and still carry more. A migration barrier leaves out the cost of forming the defect. Antisites weren't sought beside a guest, while one of the host's own defects stands for any small group that was found with that atom less or more. Guests weren't tried inside the liner or cap. This sort missed its lab check, of activation energies along wires' interfaces. Differences between liners or caps were off by 0.39 eV, or 128% of their measured size. Real liners and caps are often amorphous, and ours are crystals."], "members": [{"member": "the Si vacancy", "r²SCAN": 0.41, "PBEsol": 0.37, "RPBE": 0.3}, {"member": "S in place of Si, with one Si vacancy", "r²SCAN": 1.26, "PBEsol": 0.96, "RPBE": 1.07}, {"member": "the W vacancy", "note": "At the interface its lowest form is Si on W and an empty site of Si, which in r²SCAN is 0.24 eV under the lowest listed one with no antisite. For the W vacancy, at the interface: in this narrow cell it can travel through its periodic image, by a closed row of displaced atoms or by leaving a part of itself behind, which is no lone defect's route. Such forms, and the hops whose proposed paths do so, were set aside. ", "r²SCAN": -2.28, "PBEsol": -2.18, "RPBE": -2.02}], "agreement": {"margin": 0.05, "all methods": {"on_each_member's_sign": {"agree": 3, "disagree": 0}, "on_each_pair's_order": {"agree": 3, "disagree": 0}}, "PBEsol against r²SCAN": {"on_each_member's_sign": {"agree": 3, "disagree": 0}, "on_each_pair's_order": {"agree": 3, "disagree": 0}, "mean_difference": -0.08, "mean_absolute_difference_as_percent_of_the_mean_size": 11.1, "mean_absolute_difference_in_changes_between_members_as_percent_of_their_mean_size": 11.3}, "RPBE against r²SCAN": {"on_each_member's_sign": {"agree": 3, "disagree": 0}, "on_each_pair's_order": {"agree": 3, "disagree": 0}, "mean_difference": -0.0133, "mean_absolute_difference_as_percent_of_the_mean_size": 14.2, "mean_absolute_difference_in_changes_between_members_as_percent_of_their_mean_size": 12.7}}}, {"quantity": "activation energy of that mover's dilute flux in the easiest direction less the perfect crystal's, in eV (with the segregation energy counted)", "methods_and_checks": ["r²SCAN forms and saddles in the DFT code, from a learned potential's search, with the other methods as single points on those structures, scaled to their own lattices. They're at 0 K, with one defect in a small periodic cell. Each migration barrier counts from the lowest state in its own cell, so an interface that binds the mover can have a higher one than the crystal and still carry more. A migration barrier leaves out the cost of forming the defect. Antisites weren't sought beside a guest, while one of the host's own defects stands for any small group that was found with that atom less or more. Guests weren't tried inside the liner or cap. This sort missed its lab check, of activation energies along wires' interfaces. Differences between liners or caps were off by 0.39 eV, or 128% of their measured size. Real liners and caps are often amorphous, and ours are crystals. The perfect crystal's energy, from which a segregation energy counts, is corrected to a cell of 432 sites, by a method's own change there, or else by that of r²SCAN (or RPBE, for RPBE+D4). In MoSi2 and WSi2 a defect's energy can converge slowly with the cell's size. So a weak binding's sign may differ at a lower coverage. "], "members": [{"member": "the Si vacancy", "r²SCAN": -0.52, "PBEsol": -0.48, "RPBE": -0.48}, {"member": "S in place of Si, with one Si vacancy", "r²SCAN": -0.84, "PBEsol": -0.93, "RPBE": -0.85}, {"member": "the W vacancy", "note": "At the interface its lowest form is Si on W and an empty site of Si, which in r²SCAN is 0.24 eV under the lowest listed one with no antisite. For the W vacancy, at the interface: in this narrow cell it can travel through its periodic image, by a closed row of displaced atoms or by leaving a part of itself behind, which is no lone defect's route. Such forms, and the hops whose proposed paths do so, were set aside. ", "r²SCAN": -4.3, "PBEsol": -3.93, "RPBE": -3.75}], "agreement": {"margin": 0.05, "all methods": {"on_each_member's_sign": {"agree": 3, "disagree": 0}, "on_each_pair's_order": {"agree": 3, "disagree": 0}}, "PBEsol against r²SCAN": {"on_each_member's_sign": {"agree": 3, "disagree": 0}, "on_each_pair's_order": {"agree": 3, "disagree": 0}, "mean_difference": 0.107, "mean_absolute_difference_as_percent_of_the_mean_size": 8.8, "mean_absolute_difference_in_changes_between_members_as_percent_of_their_mean_size": 12.2}, "RPBE against r²SCAN": {"on_each_member's_sign": {"agree": 3, "disagree": 0}, "on_each_pair's_order": {"agree": 3, "disagree": 0}, "mean_difference": 0.193, "mean_absolute_difference_as_percent_of_the_mean_size": 10.6, "mean_absolute_difference_in_changes_between_members_as_percent_of_their_mean_size": 14.8}}}]}